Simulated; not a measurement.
{"material": "Pnma IrSi(010) on F-43m ZnSe(110)", "family": "metals on semiconductors and insulators", "design": {"substrate": "ZnSe", "film": "IrSi", "fit": 1}, "method": "One abrupt interface between two stoichiometric slabs in vacuum, at 0 K, with the film strained to the substrate. Indices are on the axes of each space group's standard setting. Each crystal was relaxed beforehand in r²SCAN+rVV10 in VASP. The learned potential PET-MAD ranked its faces and endings, and with D3 chose the arrangement, and but for magnetic metals and some other magnets set the film's thinning and inner displacements and each slab's far face, which DFT holds as they are. r²SCAN+rVV10 in our DFT code (PAW, 480 eV, dipole correction) relaxed up to 6 Å on each side of the interface, and the same atoms of each slab alone, for up to three pairs of endings. The values are those of the pair with the highest work of separation less the cost of its two cuts, which is the potential's less what the bare slabs gain in DFT. Band edges are those of the unstrained bulk crystals in HSE06, plus any spin–orbit shift from r²SCAN in VASP, lined up by the atoms' potentials in each slab's middle, and followed to the interface along any field there.", "check_against_measurements": {"summary": "The barriers were compared with published measurements on 249 pairs, whatever face was measured and with a pair's two barriers related by its measured gap, and were 0.45 eV off for electrons and 0.53 for holes (root mean square), with the largest misses on wide gaps. Their differences between two substrates under one metal beat predicting none, though for electrons only narrowly without the gaps of over 5 eV, but those between two metals on one substrate didn't: they were 0.44 eV off against 0.38, though 70% of those measured at 0.2 eV or more had the right sign. The works were compared with those of 62 pairs, mostly from liquid drops on ceramics or glass and then raised by 28% (the median by which the solid metals' calculated surface energies exceed their liquids' measured surface tensions), and were 0.76 J/m² too high on average, most of all on nitrides, SiC and diamond, and their differences were worse than predicting none (1.04 against 0.54 J/m²). The dipole is unchecked. Where two metals' barriers were calculated to differ by 0.65 eV or more, the measured difference was typically a third of that, so a ranking of metals is the calculation's, and may not hold in real contacts. The 25 electron barriers that were calculated at 0.6 eV or less, with 1.5 eV or more for holes, were 0.5 eV too low on average. About a fifth of the library was added after this comparison: most of its magnets, ordered alloys and semimetals, every crystal of over 24 atoms, and those with Pr, Nd or a noble gas. Eleven electron barriers with those metals, seven of them Cr's, were then 0.77 eV off, or 0.43 without Cr on BN, which was 2.2 eV too low. Three more were stopped unfinished.", "properties": {"electron barrier": {"bar": "missed, with an error in a change of substrate of 0.63 eV, against a bar of 0.40 and 1.31 for predicting no change", "least_change_taken_as_resolved": "0.65 eV"}, "hole barrier": {"bar": "missed, with an error in a change of substrate of 0.80 eV, against a bar of 0.40 and 1.71 for predicting no change", "least_change_taken_as_resolved": "0.8 eV"}}, "failed": {"a barrier's change between two metals on one substrate": "an error of 0.44 eV, against a bar of 0.40 and 0.38 for predicting no change", "work of separation": "an error in a change of 1.04 J/m², against a bar of 0.45 and 0.54 for predicting no change"}}, "known_limit": "Against measurements of liquid metals on crystals with a gap, this method's works of separation did worse than predicting no change. They are those of ideal, clean faces, and can be many times the measured ones, above all on diamond, SiC and nitrides. Our DFT code often warns that a k-mesh, which is shifted off Γ, lacks the crystal's symmetry. For 107 bulk crystals with that warning, the HSE06 gaps were within 0.1 eV of VASP's. Its effect on the slabs is untested.", "warnings": ["Nothing tests how far the two crystals would react in time, or whether this interface could be grown. Other faces, endings or oxygen contents can give very different values."], "substrate": {"formula": "ZnSe", "space_group": "F-43m", "lattice_lengths_A": [5.645, 5.645, 5.645], "face": "(110)", "cells_in_the_ending": 1, "outer_planes_before_relaxing": "ZnSe, ZnSe at 2.0 Å", "on_the_relaxed_bare_face": "each element's outermost atom lies at a depth of 0.0 Å for Se and 0.6 Å for Zn", "hse06_gap_eV": 2.34, "r2scan_rvv10_gap_without_spin_orbit_coupling_eV": 1.87, "spin_orbit_coupling_included": true, "bare_ionisation_energy_eV": 6.18, "bare_electron_affinity_eV": 3.83}, "film": {"formula": "IrSi", "space_group": "Pnma", "lattice_lengths_A": [5.529, 3.248, 6.244], "face": "(010)", "cells_in_the_ending": 1, "outer_planes_before_relaxing": "Ir₂Si₂, Ir₂Si₂ at 1.6 Å", "on_the_relaxed_bare_face": "each element's outermost atom lies at a depth of 0.0 Å for Ir and 0.0 Å for Si", "note": "The lattice lengths are the unstrained crystal's, and the bare levels the strained film's.", "bare_work_function_eV": 5.02}, "fit": "2 cells of IrSi(010) on 3 of ZnSe(110), with [100] along [001], in 67.6 Å² and 124 atoms; the film is strained by +2.1% and −4.1% in the plane and +2.5% along its normal", "values": {"electron_barrier_eV": 0.87, "hole_barrier_eV": 1.47, "work_of_separation_J_per_m2": 1.19, "shortest_distance_across_A": 2.43, "interface_dipole_eV": 0.32}, "standard_errors": {}, "definitions": {"electron_barrier_eV": "The substrate's conduction edge less the Fermi level.", "hole_barrier_eV": "The Fermi level less the substrate's valence edge.", "work_of_separation_J_per_m2": "The energy to part the interface into two relaxed slabs, with the film still strained.", "shortest_distance_across_A": "The shortest distance between an atom of the substrate and one of the film.", "interface_dipole_eV": "How far joining raises the film's levels against the substrate's, from where a common vacuum level puts them."}, "search": ["the learned potential PET-MAD, with D3's dispersion, relaxed 32 placings, and has a work of separation of 1.21 J/m² for this one", "ZnSe ends, before relaxing and in one cell of its face, in ZnSe, ZnSe at 2.0 Å", "IrSi ends, before relaxing and in one cell of its face, in Ir₂Si₂, Ir₂Si₂ at 1.6 Å"], "other_endings": [], "bonding": "shortest distance across 2.43 Å (Si–Zn, the film's atom first); contacts within 1.17 times their covalent radii and 0.7 Å of both atoms' shortest: Si–Zn 1.5 per nm² at 2.43 Å, Si–Se 3.0 per nm² at 2.43–2.46 Å, Ir–Zn 4.4 per nm² at 2.48–2.90 Å, Ir–Se 3.0 per nm² at 2.54–2.63 Å", "structure": {"cell_A": [[0.0, 5.645, 0.0], [-11.974, 0.0, 0.0], [0.0, 0.0, 46.08]], "symbols": "Zn Se Zn Se Zn Se Zn Se Zn Se Zn Se Zn Se Zn Se Zn Se Zn Se Zn Se Zn Se Zn Se Zn Se Zn Se Zn Se Zn Se Zn Se Zn Se Zn Se Zn Se Zn Se Zn Se Zn Se Zn Se Zn Se Zn Se Zn Se Zn Se Zn Se Ir Ir Si Si Ir Ir Si Si Ir Ir Si Si Ir Ir Si Si Ir Ir Si Si Ir Ir Si Si Ir Ir Si Si Ir Ir Si Si Ir Ir Si Si Ir Ir Si Si Ir Ir Si Si Ir Ir Si Si Ir Ir Si Si Ir Ir Si Si Ir Ir Si Si Ir Ir Si Si", "substrate_atoms": 60, "positions_from_the_learned_potential_A": [[-5.99, 3.24, 7.69], [-3.99, 4.36, 7.05], [-7.98, 5.63, 9.12], [-5.99, 1.41, 9.22], [-5.99, 2.83, 11.22], [-7.98, 4.25, 11.18], [-7.98, 0.0, 13.19], [-5.99, 1.41, 13.19], [-5.99, 2.82, 15.19], [-7.98, 4.23, 15.19], [-7.98, 0.0, 17.18], [-5.99, 1.41, 17.18], [-5.99, 2.82, 19.18], [-7.98, 4.23, 19.18], [-7.99, 5.64, 21.16], [-5.99, 1.4, 21.16], [-5.94, 2.81, 23.13], [-7.97, 4.13, 23.08], [-7.76, 5.36, 25.09], [-6.0, 1.46, 25.14], [-2.0, 3.24, 7.69], [-0.0, 4.36, 7.05], [-3.99, 5.63, 9.12], [-2.0, 1.41, 9.22], [-1.99, 2.83, 11.22], [-3.99, 4.25, 11.18], [-3.99, 0.0, 13.19], [-2.0, 1.41, 13.19], [-2.0, 2.82, 15.19], [-3.99, 4.23, 15.19], [-3.99, 0.0, 17.18], [-2.0, 1.41, 17.18], [-2.0, 2.82, 19.18], [-3.99, 4.23, 19.18], [-3.98, 0.05, 21.12], [-1.98, 1.43, 21.19], [-2.02, 2.96, 23.1], [-4.01, 4.3, 23.11], [-4.4, 5.2, 25.34], [-2.05, 1.49, 25.09], [-9.98, 3.24, 7.69], [-7.99, 4.36, 7.05], [-11.97, 5.63, 9.12], [-9.98, 1.41, 9.22], [-9.98, 2.83, 11.22], [-11.97, 4.25, 11.18], [0.0, 0.0, 13.19], [-9.98, 1.41, 13.19], [-9.98, 2.82, 15.19], [0.0, 4.23, 15.19], [0.0, 0.0, 17.18], [-9.98, 1.41, 17.18], [-9.98, 2.82, 19.18], [0.0, 4.23, 19.18], [-11.96, 5.64, 21.17], [-9.98, 1.4, 21.19], [-9.97, 2.78, 23.22], [-11.94, 4.23, 23.19], [-11.96, 5.49, 25.27], [-9.89, 1.19, 25.13], [-3.73, 5.21, 39.03], [-4.29, 2.39, 39.02], [-11.79, 0.52, 38.96], [-2.21, 3.34, 38.97], [-1.28, 5.12, 37.5], [-0.75, 2.3, 37.5], [-5.02, 4.07, 37.45], [-3.0, 1.25, 37.45], [-3.74, 4.99, 35.65], [-4.28, 2.16, 35.65], [-11.94, 0.38, 35.69], [-2.07, 3.21, 35.7], [-1.29, 5.03, 33.99], [-0.74, 2.23, 33.99], [-5.07, 4.02, 33.99], [-2.93, 1.19, 33.99], [-3.75, 5.01, 32.29], [-4.32, 2.18, 32.31], [-11.9, 0.39, 32.33], [-2.12, 3.22, 32.33], [-1.3, 5.04, 30.68], [-0.74, 2.22, 30.7], [-5.06, 4.0, 30.6], [-2.95, 1.19, 30.64], [-3.69, 4.97, 28.91], [-4.17, 2.18, 28.82], [-0.03, 0.39, 28.94], [-1.97, 3.15, 28.89], [-1.28, 4.87, 27.34], [-0.66, 2.04, 27.15], [-5.15, 3.99, 27.28], [-2.79, 1.08, 27.4], [-9.71, 5.21, 39.03], [-10.28, 2.39, 39.02], [-5.8, 0.52, 38.96], [-8.2, 3.34, 38.97], [-7.26, 5.12, 37.5], [-6.74, 2.3, 37.5], [-11.01, 4.07, 37.45], [-8.98, 1.25, 37.45], [-9.72, 4.99, 35.65], [-10.27, 2.16, 35.65], [-5.95, 0.38, 35.69], [-8.05, 3.21, 35.7], [-7.28, 5.03, 33.99], [-6.73, 2.23, 33.99], [-11.06, 4.02, 33.99], [-8.91, 1.19, 33.99], [-9.7, 4.99, 32.31], [-10.24, 2.17, 32.28], [-5.96, 0.39, 32.28], [-8.02, 3.19, 32.25], [-7.3, 5.0, 30.58], [-6.67, 2.18, 30.46], [-11.08, 4.02, 30.66], [-8.91, 1.17, 30.61], [-9.79, 5.01, 28.9], [-10.35, 2.17, 28.92], [-5.84, 0.38, 28.94], [-8.18, 3.22, 28.94], [-7.34, 4.93, 27.53], [-6.68, 2.1, 27.49], [-11.17, 3.92, 27.43], [-8.88, 1.17, 27.33]], "relaxed_positions_A": [[-5.99, 3.24, 7.69], [-3.99, 4.36, 7.05], [-7.98, 5.63, 9.12], [-5.99, 1.41, 9.22], [-5.99, 2.83, 11.22], [-7.98, 4.25, 11.18], [-7.98, 0.0, 13.19], [-5.99, 1.41, 13.19], [-5.99, 2.82, 15.19], [-7.98, 4.23, 15.19], [-7.98, 0.0, 17.18], [-5.99, 1.41, 17.18], [-5.99, 2.82, 19.18], [-7.98, 4.23, 19.18], [-8.0, 5.66, 21.16], [-5.99, 1.4, 21.15], [-5.93, 2.81, 23.14], [-7.97, 4.13, 23.06], [-7.73, 5.31, 25.1], [-6.01, 1.45, 25.15], [-2.0, 3.24, 7.69], [-0.0, 4.36, 7.05], [-3.99, 5.63, 9.12], [-2.0, 1.41, 9.22], [-1.99, 2.83, 11.22], [-3.99, 4.25, 11.18], [-3.99, 0.0, 13.19], [-2.0, 1.41, 13.19], [-2.0, 2.82, 15.19], [-3.99, 4.23, 15.19], [-3.99, 0.0, 17.18], [-2.0, 1.41, 17.18], [-2.0, 2.82, 19.18], [-3.99, 4.23, 19.18], [-3.98, 0.06, 21.13], [-1.97, 1.43, 21.19], [-2.03, 2.99, 23.09], [-4.02, 4.32, 23.13], [-4.35, 5.24, 25.38], [-2.07, 1.53, 25.07], [-9.98, 3.24, 7.69], [-7.99, 4.36, 7.05], [-11.97, 5.63, 9.12], [-9.98, 1.41, 9.22], [-9.98, 2.83, 11.22], [-11.97, 4.25, 11.18], [0.0, 0.0, 13.19], [-9.98, 1.41, 13.19], [-9.98, 2.82, 15.19], [0.0, 4.23, 15.19], [0.0, 0.0, 17.18], [-9.98, 1.41, 17.18], [-9.98, 2.82, 19.18], [0.0, 4.23, 19.18], [-11.96, 5.63, 21.19], [-9.99, 1.41, 21.2], [-9.98, 2.78, 23.24], [-11.95, 4.23, 23.21], [-12.03, 5.56, 25.28], [-9.9, 1.18, 25.14], [-3.73, 5.21, 38.99], [-4.29, 2.38, 38.98], [-11.79, 0.51, 38.92], [-2.21, 3.33, 38.93], [-1.28, 5.12, 37.46], [-0.76, 2.29, 37.46], [-5.02, 4.06, 37.41], [-3.0, 1.24, 37.41], [-3.74, 4.98, 35.61], [-4.29, 2.16, 35.61], [-11.94, 0.38, 35.65], [-2.07, 3.2, 35.66], [-1.3, 5.03, 33.95], [-0.74, 2.22, 33.95], [-5.08, 4.01, 33.95], [-2.93, 1.19, 33.95], [-3.73, 5.02, 32.28], [-4.32, 2.19, 32.27], [-11.9, 0.39, 32.3], [-2.13, 3.2, 32.31], [-1.32, 5.01, 30.66], [-0.77, 2.19, 30.66], [-5.04, 3.98, 30.58], [-2.95, 1.17, 30.62], [-3.7, 4.97, 28.84], [-4.19, 2.17, 28.79], [0.0, 0.41, 28.97], [-2.0, 3.13, 28.87], [-1.24, 4.85, 27.38], [-0.6, 2.02, 27.2], [-5.19, 3.95, 27.26], [-2.76, 1.08, 27.39], [-9.72, 5.21, 38.99], [-10.28, 2.38, 38.98], [-5.81, 0.51, 38.92], [-8.2, 3.33, 38.93], [-7.27, 5.12, 37.46], [-6.75, 2.29, 37.46], [-11.01, 4.06, 37.41], [-8.99, 1.24, 37.41], [-9.73, 4.98, 35.61], [-10.27, 2.16, 35.61], [-5.96, 0.38, 35.65], [-8.06, 3.2, 35.66], [-7.29, 5.03, 33.95], [-6.73, 2.22, 33.95], [-11.07, 4.01, 33.95], [-8.92, 1.19, 33.95], [-9.7, 5.01, 32.22], [-10.27, 2.19, 32.24], [-5.92, 0.37, 32.27], [-8.05, 3.19, 32.23], [-7.28, 4.96, 30.59], [-6.64, 2.14, 30.46], [-11.14, 3.99, 30.67], [-8.86, 1.17, 30.65], [-9.75, 5.07, 28.97], [-10.34, 2.22, 28.99], [-5.85, 0.33, 28.96], [-8.16, 3.21, 28.99], [-7.37, 4.9, 27.52], [-6.71, 2.07, 27.51], [-11.13, 3.93, 27.5], [-8.91, 1.17, 27.36]], "largest_force_eV_per_A": 0.061}, "run_times": ["structure search with the learned potential PET-MAD and D3 (124 atoms): 164 s on 16 vCPUs (Intel Xeon).", "r²SCAN+rVV10 potentials and edges of a bulk crystal in our DFT code (2 atoms): 5 s on 16 vCPUs (Intel Xeon).", "HSE06 band edges of a bulk crystal in our DFT code (2 atoms): 6 s on 16 vCPUs (AMD EPYC).", "r²SCAN+rVV10 relaxation of a slab in our DFT code, 3 runs (60 to 124 atoms): 55 to 851 s each on 16 vCPUs (Intel Xeon).", "r²SCAN+rVV10 single point of a slab in our DFT code (124 atoms): 515 s on 60 vCPUs (Intel Xeon).", "r²SCAN+rVV10 single point of a slab in our DFT code, 2 runs (60 to 64 atoms): 95 to 204 s each on 16 vCPUs (AMD EPYC, Intel Xeon)."]}